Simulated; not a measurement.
{"formula": "Fr2NaAlF6", "space_group": "R-3m", "property": "Bader charges", "method": {"name": "r²SCAN, with Bader's analysis of the density", "program": "our DFT code", "known_error": "In our tests on over 100 crystals, our DFT code's and VASP's mean charges of an element differed by 0.01 e in the median, and by about 0.3 e at most, in perchlorates, where our DFT code's match a calculation with all the electrons."}, "notes": ["A Bader charge is not an oxidation state: in a salt it's usually smaller, and in an alloy it also counts how the atoms share the space.", "Our own script averages the atoms' charges, and gives any maximum of the density on a bond between two like atoms of a non-metal or metalloid to those atoms.", "The values leave out spin–orbit coupling.", "The remaining notes are on the crystal's structure and ground state.", "Nearly all the compounds of Fr from which the hull is built are copies of like elements' compounds, so a missing competing phase is likelier than usual.", "The gap of a halide in r²SCAN is typically 25 to 35% too narrow, by our tests.", "With spin–orbit coupling a gap in r²SCAN is usually too narrow, so it needn't be nearer the real one than the gap without."], "values": {"mean_charges_e": {"Fr": 0.94, "Na": 0.91, "Al": 2.63, "F": -0.9}, "mean_basin_volumes_Å3": {"Fr": 35.6, "Na": 8.4, "Al": 3.1, "F": 14.8}}, "structure": {"cell": {"a": 6.284, "c": 30.042}, "sites": [["Fr", "6c", 0, 0, 0.1282], ["Fr", "6c", 0, 0, 0.2808], ["Na", "6c", 0, 0, 0.4021], ["Al", "3a", 0, 0, 0], ["Al", "3b", 0, 0, 0.5], ["F", "18h", 0.1338, 0.8662, 0.4637], ["F", "18h", 0.1392, 0.8608, 0.0346]], "relaxed_in": "r²SCAN", "starting_structure": "a guess, made by putting other elements into another crystal's structure, with its cell estimated from like compounds, by learned potentials and a fit to DFT's volumes"}, "ground_state": {"method": "r²SCAN", "program": "our DFT code", "energy_above_hull_meV_per_atom": 0, "magnetic_order": "none"}, "run_times": {"this_property": ["Our DFT code, r²SCAN single point with Bader charges (20 atoms, 108 k-points): 16 s on 4 vCPUs (AMD EPYC)."]}}